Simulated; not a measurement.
{"material": "I4/mmm Bi₂O₂Se(101) on Imma Zn₂SnO₄(001) [spinel (100)]", "family": "junctions of semiconductors and insulators", "design": {"substrate": "Zn2SnO4", "film": "Bi2O2Se", "fit": 1}, "method": "One abrupt interface between two stoichiometric slabs in vacuum, at 0 K, with the film strained to the substrate. Indices are on the axes of each space group's standard setting. Each crystal was relaxed beforehand in r²SCAN+rVV10 in VASP. The learned potential PET-MAD ranked its faces and endings, and with D3 chose the arrangement, and but for magnetic metals and some other magnets set the film's thinning and inner displacements and each slab's far face, which DFT holds as they are. r²SCAN+rVV10 in our DFT code (PAW, 480 eV, dipole correction) relaxed up to 6 Å on each side of the interface, and the same atoms of each slab alone, for up to three pairs of endings. The values are those of the pair with the highest work of separation less the cost of its two cuts, which is the potential's less what the bare slabs gain in DFT. Band edges are those of the unstrained bulk crystals in HSE06, plus any spin–orbit shift from r²SCAN in VASP, lined up by the atoms' potentials in each slab's middle, and followed to the interface along any field there.", "check_against_measurements": {"summary": "The valence offsets were compared with published measurements on 103 pairs, whatever face was measured, and the conduction offsets on 40, many of them derived from measured gaps. They were 0.91 and 0.93 eV off (root mean square). Half of the valence offsets were within 0.38 eV, but 19 missed by over 1 eV, and the worst by 3.9 eV. Sorted afterwards, those with a face that is said to be made neutral by a partly filled plane, or with a warning of a field, did no better than predicting no change, and those with a gap of over 6 eV were about 1.2 eV off. The work and the dipole are unchecked. About a fifth of the library was added after this comparison: most of its magnets, ordered alloys and semimetals, every crystal of over 24 atoms, and those with Pr, Nd or a noble gas.", "properties": {"valence offset": {"bar": "missed, with a mean error in a change of 0.92 eV, against a bar of 0.35 and 1.76 for predicting no change", "least_change_taken_as_resolved": "0.95 eV"}, "conduction offset": {"bar": "missed, with a mean error in a change of 0.70 eV, against a bar of 0.35 and 1.42 for predicting no change", "least_change_taken_as_resolved": "0.95 eV"}}}, "warnings": ["Zn₂SnO₄ is a small ordered cell, which stands for a crystal whose mixed atoms are usually disordered. Its gap and band edges may differ from a random one's by a few tenths of an eV.", "Nothing tests how far the two crystals would react in time, or whether this interface could be grown. Other faces, endings or oxygen contents can give very different values."], "caution": "Some of these results are doubtful; see the notes after them.", "substrate": {"formula": "Zn2SnO4", "space_group": "Imma", "lattice_lengths_A": [5.984, 6.236, 8.66], "face": "(001)", "cells_in_the_ending": 1, "outer_planes_before_relaxing": "Zn, Zn₂O₄ at 0.9 Å, Zn at 1.9 Å", "on_the_relaxed_bare_face": "each element's outermost atom lies at a depth of 0.0 Å for Zn, 0.2 Å for O and 2.5 Å for Sn", "r2scan_rvv10_gap_without_spin_orbit_coupling_eV": 1.53, "spin_orbit_coupling_included": true, "bare_ionisation_energy_eV": 6.77}, "film": {"formula": "Bi2O2Se", "space_group": "I4/mmm", "lattice_lengths_A": [3.884, 3.884, 12.224], "face": "(101)", "cells_in_the_ending": 1, "outer_planes_before_relaxing": "Bi, O at 0.4 Å, Se at 1.3 Å, O at 2.2 Å", "on_the_relaxed_bare_face": "each element's outermost atom lies at a depth of 0.0 Å for Bi, 0.2 Å for O and 1.0 Å for Se", "note": "The lattice lengths are the unstrained crystal's, and the bare levels the strained film's.", "r2scan_rvv10_gap_without_spin_orbit_coupling_eV": 0.85, "spin_orbit_coupling_included": true, "bare_ionisation_energy_eV": 4.83}, "fit": "3 cells of Bi₂O₂Se(101) on 2 of Zn₂SnO₄(001), with [13-1] along [110], in 74.6 Å² and 258 atoms; the film is strained by +2.7% and −2.8% in the plane and +0.0% along its normal", "values": {"valence_offset_eV": 1.34, "work_of_separation_J_per_m2": 1.09, "shortest_distance_across_A": 1.88, "interface_dipole_eV": -0.61, "alignment": "straddling (type I), with the lower conduction edge in Bi₂O₂Se and the higher valence edge in Bi₂O₂Se"}, "standard_errors": {}, "definitions": {"valence_offset_eV": "The film's valence edge less the substrate's.", "work_of_separation_J_per_m2": "The energy to part the interface into two relaxed slabs, with the film still strained.", "shortest_distance_across_A": "The shortest distance between an atom of the substrate and one of the film.", "interface_dipole_eV": "How far joining raises the film's levels against the substrate's, from where a common vacuum level puts them."}, "search": ["the learned potential PET-MAD, with D3's dispersion, relaxed 32 placings of 2 pairs of endings, and has a work of separation of 1.11 J/m² for this one", "Zn₂SnO₄ ends, before relaxing and in one cell of its face, in Zn, Zn₂O₄ at 0.9 Å, Zn at 1.9 Å", "Bi₂O₂Se ends, before relaxing and in one cell of its face, in Bi, O at 0.4 Å, Se at 1.3 Å, O at 2.2 Å", "Zn₂SnO₄'s indices are on its ordered cell's axes, and its (001) is the (100) face of its parent spinel"], "bonding": "shortest distance across 1.88 Å (O–Zn, the film's atom first); contacts within 1.17 times their covalent radii and 0.7 Å of both atoms' shortest: O–Zn 2.7 per nm² at 1.88–1.89 Å, Bi–O 4.0 per nm² at 2.25–2.50 Å", "structure": {"cell_A": [[5.984, 6.236, 0.0], [-5.984, 6.236, 0.0], [0.0, 0.0, 60.48]], "symbols": "O O Sn Sn O O Zn O O Zn Zn O O Zn O O Sn Sn O O Zn O O Zn Zn O O Zn O O Sn Sn O O Zn O O Zn Zn O O Zn O O Sn Sn O O Zn O O Zn Zn O O Zn O O Sn Sn O O Zn O O Zn Zn O O Zn O O Sn Sn O O Zn O O Zn Zn O O Zn O O Sn Sn O O Zn O O Zn Zn O O Zn O O Sn Sn O O Zn O O Zn Zn O O Zn O O Sn Sn O O Zn O O Zn Zn O O Zn O O Sn Sn O O Zn O O Zn Zn O O Zn O O Sn Sn O O Zn O O Zn Zn O O Zn O O Sn Sn O O Zn O O Zn Zn O O Zn Bi O Se O Bi Bi O Se O Bi Bi O Se O Bi Bi O Se O Bi Bi O Se O Bi Bi O Se O Bi Bi O Se O Bi Bi O Se O Bi Bi O Se O Bi Bi O Se O Bi Bi O Se O Bi Bi O Se O Bi Bi O Se O Bi Bi O Se O Bi Bi O Se O Bi Bi O Se O Bi Bi O Se O Bi Bi O Se O Bi", "substrate_atoms": 168, "positions_from_the_learned_potential_A": [[-1.34, 10.91, 6.78], [1.34, 4.68, 6.79], [-0.0, 12.47, 6.99], [-0.0, 3.12, 6.99], [1.32, 1.56, 6.85], [-1.32, 7.79, 6.85], [2.99, 4.67, 7.96], [-0.0, 0.1, 9.0], [-0.0, 3.01, 9.0], [-4.46, 7.79, 8.99], [-1.53, 7.79, 8.99], [-3.0, 9.27, 9.12], [-3.0, 6.32, 9.12], [-0.0, 4.68, 10.03], [-4.38, 7.79, 11.16], [-1.6, 7.79, 11.16], [-2.99, 9.35, 11.17], [-2.99, 6.24, 11.17], [4.38, 4.68, 11.21], [1.6, 4.68, 11.21], [0.0, 1.56, 12.39], [2.99, 3.22, 13.21], [2.99, 6.13, 13.21], [-1.5, 10.91, 13.33], [1.5, 4.68, 13.33], [0.0, 6.13, 13.46], [0.0, 3.22, 13.46], [-2.99, 7.79, 14.28], [-1.4, 10.91, 15.49], [1.4, 4.68, 15.49], [-5.98, 6.24, 15.5], [0.0, 3.12, 15.5], [1.4, 1.56, 15.5], [-1.4, 7.79, 15.5], [2.99, 4.68, 16.72], [0.0, 0.11, 17.54], [0.0, 3.01, 17.54], [-4.49, 7.79, 17.66], [-1.5, 7.79, 17.66], [-2.99, 9.25, 17.79], [-2.99, 6.34, 17.79], [0.0, 4.68, 18.61], [-4.39, 7.79, 19.82], [-1.59, 7.79, 19.82], [-2.99, 9.35, 19.83], [-2.99, 6.24, 19.83], [4.39, 4.68, 19.83], [1.59, 4.68, 19.83], [0.0, 1.56, 21.05], [2.99, 3.22, 21.87], [2.99, 6.13, 21.87], [-1.5, 10.91, 21.99], [1.5, 4.68, 21.99], [0.0, 6.13, 22.12], [0.0, 3.22, 22.12], [-2.99, 7.79, 22.94], [-1.4, 10.91, 24.15], [1.4, 4.68, 24.15], [-5.98, 6.24, 24.16], [0.0, 3.12, 24.16], [1.4, 1.56, 24.16], [-1.4, 7.79, 24.16], [2.99, 4.68, 25.38], [0.0, 0.11, 26.2], [0.0, 3.0, 26.19], [-4.47, 7.77, 26.32], [-1.51, 7.79, 26.33], [-2.99, 9.24, 26.46], [-2.98, 6.33, 26.5], [-0.05, 4.68, 27.19], [-4.38, 7.78, 28.51], [-1.62, 7.79, 28.56], [2.98, 3.11, 28.5], [-2.99, 6.22, 28.56], [4.38, 4.67, 28.46], [1.59, 4.71, 28.36], [-0.01, 1.53, 29.67], [2.89, 3.42, 30.54], [2.98, 6.14, 30.47], [-1.42, 10.82, 30.6], [1.3, 4.86, 30.32], [-0.04, 6.17, 30.88], [0.09, 3.22, 30.71], [1.59, 2.77, 31.84], [-1.34, 4.68, 6.78], [1.34, 10.91, 6.79], [-0.0, 6.23, 6.99], [-0.0, 9.36, 6.99], [1.32, 7.79, 6.85], [-1.32, 1.56, 6.85], [-2.99, 4.67, 7.96], [-0.0, 6.34, 9.0], [-0.0, 9.25, 9.0], [1.52, 7.79, 8.99], [4.45, 7.79, 8.99], [2.99, 9.27, 9.12], [2.99, 6.32, 9.12], [-0.0, 10.91, 10.03], [1.6, 7.79, 11.16], [4.38, 7.79, 11.16], [2.99, 9.35, 11.17], [2.99, 6.24, 11.17], [-1.6, 4.68, 11.21], [-4.38, 4.68, 11.21], [0.0, 7.79, 12.39], [-2.99, 3.22, 13.21], [-2.99, 6.13, 13.21], [-1.5, 4.68, 13.33], [-4.49, 4.68, 13.33], [0.0, 12.37, 13.46], [0.0, 9.46, 13.46], [2.99, 7.79, 14.28], [-1.4, 4.68, 15.49], [1.4, 10.91, 15.49], [0.0, 6.24, 15.5], [0.0, 9.35, 15.5], [1.4, 7.79, 15.5], [-1.4, 1.56, 15.5], [-2.99, 4.68, 16.72], [0.0, 6.34, 17.54], [0.0, 9.25, 17.54], [1.5, 7.79, 17.66], [-1.5, 1.56, 17.66], [2.99, 9.25, 17.79], [2.99, 6.34, 17.79], [0.0, 10.91, 18.61], [1.59, 7.79, 19.82], [4.39, 7.79, 19.82], [-2.99, 3.12, 19.83], [2.99, 6.24, 19.83], [-1.59, 4.68, 19.83], [-4.39, 4.68, 19.83], [0.0, 7.79, 21.05], [-2.99, 3.22, 21.87], [-2.99, 6.13, 21.87], [-1.5, 4.68, 21.99], [-4.49, 4.68, 21.99], [0.0, 12.37, 22.12], [0.0, 9.46, 22.12], [2.99, 7.79, 22.94], [-1.4, 4.68, 24.15], [1.4, 10.91, 24.15], [0.0, 6.24, 24.16], [0.0, 9.35, 24.16], [1.4, 7.79, 24.16], [-1.4, 1.56, 24.16], [-2.99, 4.68, 25.38], [-0.01, 6.36, 26.19], [-0.01, 9.24, 26.2], [1.48, 7.8, 26.32], [-1.5, 1.57, 26.28], [2.99, 9.25, 26.43], [3.0, 6.36, 26.4], [0.01, 10.91, 27.24], [1.6, 7.79, 28.48], [4.4, 7.81, 28.45], [2.97, 9.37, 28.45], [3.03, 6.25, 28.41], [-1.57, 4.67, 28.5], [-4.39, 4.68, 28.48], [-0.02, 7.88, 29.81], [-2.9, 3.22, 30.49], [-3.04, 5.91, 30.61], [-1.37, 4.59, 30.61], [1.41, 10.84, 30.67], [5.84, 6.21, 30.85], [0.03, 9.55, 30.74], [3.39, 7.82, 31.32], [-2.52, 9.56, 53.7], [-0.34, 8.34, 53.53], [-2.23, 5.26, 52.64], [-2.33, 8.7, 51.72], [-0.4, 7.52, 51.53], [3.62, 4.2, 50.1], [-0.34, 9.2, 49.84], [-2.34, 6.3, 48.92], [-2.34, 9.68, 48.0], [-0.34, 8.51, 47.65], [-0.34, 5.22, 46.5], [-0.34, 10.29, 46.15], [-2.34, 7.45, 45.22], [3.64, 4.59, 44.3], [-0.34, 9.65, 43.94], [-0.34, 6.36, 42.8], [-2.34, 5.2, 42.45], [-2.34, 8.59, 41.52], [-0.35, 5.73, 40.59], [-0.34, 10.8, 40.24], [-0.34, 7.5, 39.1], [-2.34, 6.34, 38.75], [-2.36, 9.68, 37.84], [-0.35, 6.82, 36.91], [-2.34, 5.59, 36.63], [-0.5, 8.6, 35.32], [-2.4, 7.34, 35.13], [3.61, 4.43, 34.05], [-0.51, 7.81, 33.32], [-2.44, 6.49, 32.96], [1.47, 9.56, 53.7], [3.65, 8.34, 53.53], [1.76, 5.26, 52.64], [1.66, 8.7, 51.72], [3.59, 7.52, 51.53], [1.63, 10.43, 50.1], [-2.34, 2.96, 49.84], [1.65, 6.3, 48.92], [1.65, 9.68, 48.0], [3.65, 8.51, 47.65], [3.65, 5.22, 46.5], [-2.34, 4.05, 46.15], [1.65, 7.45, 45.22], [-4.33, 4.59, 44.3], [-2.34, 3.42, 43.94], [3.65, 6.36, 42.8], [1.65, 5.2, 42.45], [1.65, 8.59, 41.52], [3.64, 5.73, 40.59], [-2.34, 4.56, 40.24], [3.65, 7.5, 39.1], [1.65, 6.34, 38.75], [1.68, 9.71, 37.86], [3.64, 6.8, 36.91], [1.65, 5.69, 36.56], [3.61, 8.46, 35.15], [1.66, 7.39, 35.04], [-4.1, 4.4, 34.0], [4.0, 7.73, 33.1], [1.14, 6.58, 32.9], [-0.52, 3.32, 53.7], [1.66, 2.1, 53.53], [-0.24, 11.49, 52.64], [-0.34, 2.47, 51.72], [-4.39, 7.52, 51.53], [-0.37, 4.2, 50.1], [1.65, 2.96, 49.84], [5.64, 6.3, 48.92], [-0.35, 3.44, 48.0], [1.65, 2.27, 47.65], [-4.33, 5.22, 46.5], [1.65, 4.05, 46.15], [-0.34, 1.21, 45.22], [-0.35, 4.59, 44.3], [1.65, 3.42, 43.94], [-4.33, 6.36, 42.8], [-0.34, 11.43, 42.45], [-0.34, 2.35, 41.52], [-4.33, 5.73, 40.59], [1.65, 4.56, 40.24], [-4.33, 7.5, 39.1], [5.64, 6.34, 38.75], [-0.32, 3.45, 37.82], [-4.32, 6.78, 36.96], [-0.37, 11.87, 36.65], [1.63, 2.28, 35.43], [-0.28, 1.11, 35.18], [-0.22, 4.53, 33.98], [-4.31, 7.75, 33.2], [5.66, 6.24, 33.1]], "relaxed_positions_A": [[-1.34, 10.91, 6.78], [1.34, 4.68, 6.79], [-0.0, 12.47, 6.99], [-0.0, 3.12, 6.99], [1.32, 1.56, 6.85], [-1.32, 7.79, 6.85], [2.99, 4.67, 7.96], [-0.0, 0.1, 9.0], [-0.0, 3.01, 9.0], [-4.46, 7.79, 8.99], [-1.53, 7.79, 8.99], [-3.0, 9.27, 9.12], [-3.0, 6.32, 9.12], [-0.0, 4.68, 10.03], [-4.38, 7.79, 11.16], [-1.6, 7.79, 11.16], [-2.99, 9.35, 11.17], [-2.99, 6.24, 11.17], [4.38, 4.68, 11.21], [1.6, 4.68, 11.21], [0.0, 1.56, 12.39], [2.99, 3.22, 13.21], [2.99, 6.13, 13.21], [-1.5, 10.91, 13.33], [1.5, 4.68, 13.33], [0.0, 6.13, 13.46], [0.0, 3.22, 13.46], [-2.99, 7.79, 14.28], [-1.4, 10.91, 15.49], [1.4, 4.68, 15.49], [-5.98, 6.24, 15.5], [0.0, 3.12, 15.5], [1.4, 1.56, 15.5], [-1.4, 7.79, 15.5], [2.99, 4.68, 16.72], [0.0, 0.11, 17.54], [0.0, 3.01, 17.54], [-4.49, 7.79, 17.66], [-1.5, 7.79, 17.66], [-2.99, 9.25, 17.79], [-2.99, 6.34, 17.79], [0.0, 4.68, 18.61], [-4.39, 7.79, 19.82], [-1.59, 7.79, 19.82], [-2.99, 9.35, 19.83], [-2.99, 6.24, 19.83], [4.39, 4.68, 19.83], [1.59, 4.68, 19.83], [0.0, 1.56, 21.05], [2.99, 3.22, 21.87], [2.99, 6.13, 21.87], [-1.5, 10.91, 21.99], [1.5, 4.68, 21.99], [0.0, 6.13, 22.12], [0.0, 3.22, 22.12], [-2.99, 7.79, 22.94], [-1.4, 10.91, 24.15], [1.4, 4.68, 24.15], [-5.98, 6.24, 24.16], [0.0, 3.12, 24.16], [1.4, 1.56, 24.16], [-1.4, 7.79, 24.16], [2.99, 4.68, 25.38], [0.01, 0.1, 26.19], [0.01, 3.0, 26.19], [-4.47, 7.76, 26.33], [-1.51, 7.79, 26.34], [-2.99, 9.24, 26.46], [-2.97, 6.33, 26.5], [-0.04, 4.68, 27.2], [-4.37, 7.78, 28.51], [-1.62, 7.8, 28.56], [2.98, 3.11, 28.5], [-2.98, 6.22, 28.57], [4.38, 4.67, 28.46], [1.6, 4.71, 28.36], [0.01, 1.55, 29.69], [2.88, 3.42, 30.53], [2.98, 6.14, 30.46], [-1.43, 10.82, 30.61], [1.3, 4.86, 30.31], [-0.04, 6.17, 30.87], [0.11, 3.22, 30.75], [1.63, 2.88, 31.94], [-1.34, 4.68, 6.78], [1.34, 10.91, 6.79], [-0.0, 6.23, 6.99], [-0.0, 9.36, 6.99], [1.32, 7.79, 6.85], [-1.32, 1.56, 6.85], [-2.99, 4.67, 7.96], [-0.0, 6.34, 9.0], [-0.0, 9.25, 9.0], [1.52, 7.79, 8.99], [4.45, 7.79, 8.99], [2.99, 9.27, 9.12], [2.99, 6.32, 9.12], [-0.0, 10.91, 10.03], [1.6, 7.79, 11.16], [4.38, 7.79, 11.16], [2.99, 9.35, 11.17], [2.99, 6.24, 11.17], [-1.6, 4.68, 11.21], [-4.38, 4.68, 11.21], [0.0, 7.79, 12.39], [-2.99, 3.22, 13.21], [-2.99, 6.13, 13.21], [-1.5, 4.68, 13.33], [-4.49, 4.68, 13.33], [0.0, 12.37, 13.46], [0.0, 9.46, 13.46], [2.99, 7.79, 14.28], [-1.4, 4.68, 15.49], [1.4, 10.91, 15.49], [0.0, 6.24, 15.5], [0.0, 9.35, 15.5], [1.4, 7.79, 15.5], [-1.4, 1.56, 15.5], [-2.99, 4.68, 16.72], [0.0, 6.34, 17.54], [0.0, 9.25, 17.54], [1.5, 7.79, 17.66], [-1.5, 1.56, 17.66], [2.99, 9.25, 17.79], [2.99, 6.34, 17.79], [0.0, 10.91, 18.61], [1.59, 7.79, 19.82], [4.39, 7.79, 19.82], [-2.99, 3.12, 19.83], [2.99, 6.24, 19.83], [-1.59, 4.68, 19.83], [-4.39, 4.68, 19.83], [0.0, 7.79, 21.05], [-2.99, 3.22, 21.87], [-2.99, 6.13, 21.87], [-1.5, 4.68, 21.99], [-4.49, 4.68, 21.99], [0.0, 12.37, 22.12], [0.0, 9.46, 22.12], [2.99, 7.79, 22.94], [-1.4, 4.68, 24.15], [1.4, 10.91, 24.15], [0.0, 6.24, 24.16], [0.0, 9.35, 24.16], [1.4, 7.79, 24.16], [-1.4, 1.56, 24.16], [-2.99, 4.68, 25.38], [-0.01, 6.36, 26.19], [-0.01, 9.24, 26.19], [1.49, 7.8, 26.32], [-1.49, 1.57, 26.29], [3.0, 9.25, 26.42], [3.01, 6.36, 26.4], [0.01, 10.9, 27.26], [1.61, 7.79, 28.47], [4.41, 7.81, 28.45], [2.98, 9.37, 28.44], [3.04, 6.25, 28.42], [-1.56, 4.67, 28.49], [-4.38, 4.68, 28.47], [-0.01, 7.88, 29.82], [-2.89, 3.22, 30.48], [-3.04, 5.9, 30.6], [-1.36, 4.59, 30.62], [1.41, 10.84, 30.68], [5.84, 6.21, 30.85], [0.03, 9.56, 30.72], [3.42, 7.82, 31.3], [-2.54, 9.54, 53.71], [-0.36, 8.32, 53.54], [-2.26, 5.24, 52.64], [-2.36, 8.68, 51.73], [-0.42, 7.5, 51.54], [3.6, 4.17, 50.11], [-0.37, 9.18, 49.85], [-2.36, 6.28, 48.93], [-2.36, 9.66, 48.01], [-0.37, 8.49, 47.65], [-0.37, 5.19, 46.51], [-0.37, 10.27, 46.16], [-2.36, 7.43, 45.23], [3.62, 4.57, 44.3], [-0.37, 9.63, 43.95], [-0.37, 6.34, 42.81], [-2.36, 5.17, 42.46], [-2.36, 8.57, 41.53], [-0.37, 5.71, 40.6], [-0.37, 10.78, 40.25], [-0.37, 7.48, 39.11], [-2.36, 6.32, 38.75], [-2.39, 9.65, 37.84], [-0.38, 6.81, 36.9], [-2.36, 5.58, 36.65], [-0.54, 8.58, 35.3], [-2.43, 7.33, 35.13], [3.5, 4.32, 33.88], [-0.5, 7.79, 33.31], [-2.46, 6.5, 32.96], [1.45, 9.54, 53.71], [3.63, 8.32, 53.54], [1.73, 5.24, 52.64], [1.63, 8.68, 51.73], [3.57, 7.5, 51.54], [1.6, 10.41, 50.11], [-2.36, 2.94, 49.85], [1.63, 6.28, 48.93], [1.63, 9.66, 48.01], [3.62, 8.49, 47.65], [3.62, 5.19, 46.51], [-2.36, 4.03, 46.16], [1.63, 7.43, 45.23], [-4.36, 4.57, 44.3], [-2.36, 3.4, 43.95], [3.62, 6.34, 42.81], [1.63, 5.17, 42.46], [1.63, 8.57, 41.53], [3.62, 5.71, 40.6], [-2.36, 4.54, 40.25], [3.62, 7.48, 39.11], [1.63, 6.32, 38.75], [1.66, 9.69, 37.86], [3.61, 6.78, 36.92], [1.62, 5.68, 36.59], [3.58, 8.45, 35.16], [1.64, 7.37, 35.05], [-4.12, 4.38, 33.94], [3.96, 7.72, 33.11], [1.16, 6.55, 32.92], [-0.54, 3.3, 53.71], [1.64, 2.08, 53.54], [-0.26, 11.47, 52.64], [-0.36, 2.45, 51.73], [-4.41, 7.5, 51.54], [-0.39, 4.17, 50.11], [1.63, 2.94, 49.85], [5.62, 6.28, 48.93], [-0.37, 3.42, 48.01], [1.63, 2.25, 47.65], [-4.36, 5.19, 46.51], [1.63, 4.03, 46.16], [-0.37, 1.19, 45.23], [-0.37, 4.57, 44.3], [1.63, 3.4, 43.95], [-4.36, 6.34, 42.81], [-0.37, 11.41, 42.46], [-0.37, 2.33, 41.53], [-4.36, 5.71, 40.6], [1.63, 4.54, 40.25], [-4.36, 7.48, 39.11], [5.62, 6.32, 38.75], [-0.35, 3.45, 37.85], [-4.36, 6.76, 36.95], [-0.39, 11.86, 36.67], [1.59, 2.25, 35.42], [-0.32, 1.09, 35.2], [-0.31, 4.51, 33.93], [-4.4, 7.72, 33.2], [5.65, 6.25, 33.1]], "largest_force_eV_per_A": 0.071}, "notes_on_the_results": {"known_limit": "Our DFT code often warns that a k-mesh, which is shifted off Γ, lacks the crystal's symmetry. For 107 bulk crystals with that warning, the HSE06 gaps were within 0.1 eV of VASP's. Its effect on the slabs is untested. ", "warnings": ["The joined cell has rearranged, moving an atom of Zn in Zn₂SnO₄ by 1.9 Å, and another search could end elsewhere.", "Alone, the slab of Zn₂SnO₄ has rearranged, moving an atom of Zn by 1.3 Å. Its bare levels are that slab's, and the work is measured against it."]}, "run_times": ["structure search with the learned potential PET-MAD and D3 (258 atoms): 814 s on 16 vCPUs (AMD EPYC).", "r²SCAN+rVV10 potentials and edges of a bulk crystal in our DFT code, 2 runs (5 to 14 atoms): 5 to 10 s each on 16 vCPUs (AMD EPYC).", "HSE06 band edges of a bulk crystal in our DFT code, 2 runs (5 to 14 atoms): 6 to 15 s each on 16 vCPUs (AMD EPYC).", "r²SCAN+rVV10 relaxation of a slab in our DFT code, 5 runs (90 to 258 atoms): 89 to 1,253 s each on 16 vCPUs (AMD EPYC, Intel Xeon).", "r²SCAN+rVV10 single point of a slab in our DFT code, 2 runs (258 atoms): 424 to 682 s each on 60 vCPUs (Intel Xeon).", "r²SCAN+rVV10 single point of a slab in our DFT code, 3 runs (90 to 168 atoms): 123 to 291 s each on 16 vCPUs (AMD EPYC)."]}